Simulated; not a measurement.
{"material": "amorphous Si₈₆Al₁₄ oxynitride with 28% N", "family": "silicate, aluminate and oxynitride glasses", "design": {"Al": 14, "Mg": 0, "Sr": 0, "La": 0, "Y": 0, "Sc": 0, "Ta": 0, "Ti": 0, "nitrogen": 28}, "nominal_atomic_percent": {"Si": 31.93, "Al": 5.2, "O": 45.26, "N": 17.6}, "method": "One small cell of this glass, which a learned potential quenched from the melt. r²SCAN in the DFT code relaxed the atoms without spin, in a cell whose volume the potential had set, and HSE06 was run on the result. A gap lies between a cell's highest filled and lowest empty levels at Γ, so tail and defect states count. The formation energy is from the elements' crystals and O₂ and N₂ molecules, with no correction. The quench is many orders of magnitude faster than any real melt's, and the glass has no hydrogen or pores, so a deposited film may be denser or lighter. This composition may crystallise, unmix or lose nitrogen when it is really melted.", "check_against_measurements": "None of these values has been checked against measurements.", "atoms_in_the_cell": {"Al": 4, "N": 14, "O": 37, "Si": 26}, "shows_crystalline_order": false, "formation_energy_ev_per_atom": -2.313, "r2scan_gap_ev": 4.097, "hse06_gap_ev": 5.065, "relaxation": {"converged": true, "steps": 6, "energy_change_ev": -0.114, "largest_force_left_ev_per_angstrom": 0.06}, "structure_from_the_learned_potential": {"cubic_cell_side_angstrom": 10.168, "positions_angstrom": {"Al": [[0.022, 3.316, 2.69], [0.33, 4.464, 6.515], [0.937, 3.678, 9.617], [5.28, 1.123, 8.432]], "N": [[1.968, 4.512, 5.609], [0.506, 9.437, 2.959], [8.398, 8.582, 6.157], [4.639, 7.037, 5.921], [5.437, 5.036, 3.87], [7.51, 5.992, 5.596], [9.171, 7.29, 3.82], [3.441, 1.471, 1.438], [10.151, 4.73, 3.929], [6.601, 8.027, 0.193], [1.864, 7.966, 4.415], [3.108, 9.83, 5.485], [9.169, 1.812, 2.71], [4.294, 2.207, 4.262]], "O": [[10.133, 10.153, 7.828], [8.978, 9.782, 10.081], [0.037, 0.267, 5.169], [8.111, 1.145, 6.48], [4.679, 6.54, 1.466], [0.653, 5.523, 9.504], [4.385, 3.916, 1.75], [3.761, 0.704, 9.107], [5.251, 0.974, 6.705], [8.691, 6.388, 0.711], [3.149, 2.319, 6.711], [1.307, 3.779, 7.823], [2.862, 5.602, 3.193], [3.796, 4.92, 7.577], [1.494, 10.034, 10.105], [1.989, 1.056, 3.771], [7.105, 3.028, 8.108], [9.06, 3.558, 6.399], [6.62, 0.243, 9.02], [5.223, 2.787, 9.683], [6.658, 5.167, 9.743], [0.087, 4.209, 1.204], [6.571, 3.144, 5.544], [8.06, 6.84, 8.325], [4.521, 7.033, 8.949], [3.878, 8.91, 0.658], [7.638, 2.915, 0.609], [7.053, 0.461, 1.422], [0.807, 6.82, 1.865], [2.633, 3.51, 9.978], [1.892, 3.287, 3.026], [2.607, 7.475, 7.128], [6.604, 2.657, 2.951], [6.447, 7.767, 4.093], [9.798, 6.129, 6.3], [8.05, 9.829, 3.788], [0.123, 2.053, 9.6]], "Si": [[7.937, 8.355, 4.433], [5.717, 3.264, 4.165], [7.604, 1.919, 1.925], [7.327, 9.69, 0.088], [6.731, 3.549, 9.605], [5.928, 6.397, 4.895], [9.075, 5.834, 4.673], [1.774, 4.688, 3.994], [0.099, 0.451, 9.43], [3.122, 8.076, 5.655], [7.725, 2.72, 6.606], [7.481, 6.612, 9.842], [0.561, 7.769, 3.186], [3.958, 1.209, 5.77], [4.347, 5.357, 2.533], [8.371, 6.97, 6.776], [4.871, 7.665, 0.273], [9.186, 10.107, 6.516], [3.058, 1.99, 3.055], [9.502, 0.339, 3.494], [3.871, 2.917, 0.553], [3.943, 6.563, 7.487], [3.081, 0.144, 0.27], [1.665, 9.746, 4.375], [0.051, 5.837, 0.779], [2.723, 3.85, 6.945]]}}, "structure_relaxed_by_dft": {"cubic_cell_side_angstrom": 10.168, "positions_angstrom": {"Al": [[0.018, 3.31, 2.696], [0.34, 4.468, 6.493], [0.934, 3.669, 9.612], [5.261, 1.085, 8.417]], "N": [[1.994, 4.52, 5.627], [0.482, 9.421, 2.94], [8.406, 8.589, 6.153], [4.623, 7.031, 5.936], [5.449, 5.052, 3.864], [7.517, 6.031, 5.59], [9.15, 7.277, 3.795], [3.454, 1.494, 1.414], [10.157, 4.711, 3.956], [6.61, 8.029, 0.178], [1.854, 7.975, 4.418], [3.068, 9.854, 5.524], [9.153, 1.807, 2.711], [4.278, 2.22, 4.286]], "O": [[10.129, 10.143, 7.832], [8.97, 9.786, 10.09], [0.049, 0.281, 5.149], [8.122, 1.151, 6.479], [4.662, 6.568, 1.482], [0.652, 5.518, 9.501], [4.379, 3.936, 1.733], [3.73, 0.71, 9.082], [5.259, 0.937, 6.69], [8.705, 6.383, 0.721], [3.204, 2.34, 6.76], [1.283, 3.766, 7.815], [2.867, 5.567, 3.203], [3.778, 4.933, 7.614], [1.491, 10.037, 10.13], [2.037, 0.965, 3.653], [7.148, 3.044, 8.108], [9.068, 3.56, 6.376], [6.608, 0.249, 9.039], [5.222, 2.795, 9.658], [6.681, 5.17, 9.733], [0.087, 4.195, 1.205], [6.581, 3.16, 5.537], [8.103, 6.842, 8.335], [4.504, 7.058, 8.957], [3.898, 8.94, 0.652], [7.623, 2.916, 0.615], [7.039, 0.459, 1.429], [0.82, 6.791, 1.868], [2.638, 3.526, 9.967], [1.876, 3.252, 3.054], [2.589, 7.477, 7.146], [6.584, 2.647, 2.954], [6.42, 7.778, 4.087], [9.813, 6.152, 6.273], [8.043, 9.812, 3.791], [0.116, 2.045, 9.589]], "Si": [[7.921, 8.338, 4.438], [5.711, 3.272, 4.169], [7.588, 1.912, 1.924], [7.331, 9.695, 0.094], [6.731, 3.547, 9.593], [5.921, 6.418, 4.91], [9.089, 5.843, 4.676], [1.783, 4.662, 4.016], [0.102, 0.443, 9.436], [3.104, 8.084, 5.682], [7.736, 2.726, 6.603], [7.505, 6.613, 9.846], [0.553, 7.758, 3.172], [3.948, 1.209, 5.797], [4.346, 5.364, 2.527], [8.396, 6.985, 6.782], [4.872, 7.686, 0.275], [9.198, 10.115, 6.515], [3.082, 1.979, 3.041], [9.484, 0.32, 3.476], [3.88, 2.928, 0.533], [3.915, 6.568, 7.505], [3.077, 0.157, 0.26], [1.666, 9.729, 4.369], [0.061, 5.82, 0.781], [2.721, 3.853, 6.981]]}}, "run_times": ["a learned potential's quench at 7 K/ps in LAMMPS, 4 melts to a run, 4 runs (399 to 404 atoms): 4,916 to 4,999 s each on 4 vCPUs (AMD EPYC).", "a learned potential's quench of 6 small cells in LAMMPS (81 atoms): 252 s on 4 vCPUs (AMD EPYC).", "r²SCAN relaxation, 6 runs (78 to 81 atoms): 15 to 38 s each on 16 vCPUs (AMD EPYC).", "r²SCAN single point, 6 runs (78 to 81 atoms): 6 to 11 s each on 16 vCPUs (AMD EPYC).", "HSE06 single point, 6 runs (78 to 81 atoms): 13 to 22 s each on 16 vCPUs (AMD EPYC)."]}